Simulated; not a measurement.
{"film": "amorphous In–Zn oxide (In:Zn = 1:5)", "defect": "an added N₂ molecule", "series": "N₂ molecules in amorphous In–Zn oxide (In:Zn = 1:5), from site to site", "method": "Plane-wave PAW DFT in our DFT code, at the one k-point (¼, ¼, ¼) and at the film's own fixed lattice. r²SCAN found the structures, with the middle of a smooth cutoff at 330 eV in the searches and then at 540 eV. HSE06, DD-PBE0 and HISS are single points at those structures, at 510 eV. DD-PBE0 has 1/ε∞ = 0.253 of exact exchange, by the film's calculated ε∞, and HISS is a double range-separated hybrid. An even number of electrons was relaxed without spin, and then tested for a lower magnetic state in r²SCAN, but not in the hybrids. \"HSE06, relaxed\" is no single point, but has each structure converged again in HSE06. At each charge DFT relaxed starting structures about the site. Where a first round of those gave a form of the wanted sort, with an even number of electrons, a learned potential proposed more. The lowest form of that sort was taken, which needn't be the lowest in the cell. Where hops were searched, it then settled, step by step, into any lower minimum that it reaches with its charge kept, either over less than 0.2 eV or, if that minimum is no hop away, by a way no higher than its lowest hop. The film wasn't annealed about it. Only whole, neutral N₂ was searched. The first starts lay within about 3.5 Å of the chosen O, and were followed wherever they relaxed to. No dispersion correction was added, which would lower a molecule's energy in the film. Its turning and rattling are treated as harmonic vibrations, which is crude in a wide void. A hop moves the defect by over 1.5 Å, or changes which anions are bonded to each other. It keeps its charge all the way, and in r²SCAN has a barrier back of at least 0.15 eV. Ways on which the charge leaves for a band weren't aimed at, and don't count. A hop may only cross the void that it's in, and leaving that can take several times as much, so the lowest doesn't show how mobile it is. It starts beside its cell's widest void, so the barriers to leaving that are probably higher than those between narrower places. A hop's barrier is r²SCAN's highest saddle over the start, with no zero-point energy or correction for images. Where it has several, those within 0.1 eV of that one were tested too, and some lower ones, as where its prefactor is large. Its rate adds the waiting time over any of them that lengthens the wait by a quarter or more in some method. An untested one may still be the slowest. A rate is along that one way, and counts no time in any minimum but the start. A hop's end may fall further. A single hop may be undone, so these aren't the activation energies of diffusion. Climbing-image nudged elastic bands (NEBs) ran towards the likeliest neighbouring minima. A saddle was sought at each hump, and any that converged was relaxed down both sides, until saddles, or NEBs with no hump, joined the two ends, or a few rounds had run. The lowest hops found are given, with each sort of end in turn. Rates are from harmonic transition-state theory with quantum modes and no thermal expansion, times Skodje and Truhlar's tunnelling factor for a parabolic barrier. A prefactor is one saddle's rate divided by exp(−barrier/kT), so it includes the zero-point energy, which the barrier leaves out. Every method's rate has r²SCAN's prefactor, in which any other mode within 15 cm⁻¹ of zero counts as 15. The modes are the whole cell's, at the lower cutoff. Structures and charges are r²SCAN's. A way that was still unjoined after a few rounds of NEBs was dropped, unless those put it under every joined hop, in which case more were run. In, Ga and Zn count as bonded to O, F or N within 2.65, 2.35 and 2.5 Å, and to Cl within 0.35 more. Two anions are bonded within 2.1 Å, or 2.3 with Cl. A metal's count of O leaves out an added O₂. Its bond to O is broken or made if it passes that length by 0.15 Å on both sides.", "film's_making": "The film is modelled by 6 cubic, periodic and stoichiometric cells of 150 atoms, with no surface and no hydrogen of their own. A learned potential cooled each from a melt, at 30 K/ps from 1,900 to 700 K, at no pressure. Most compositions were cooled more slowly, but those like this one then tend to crystallise. 2 more of this film's cells were dropped for beginning to crystallise. r²SCAN relaxed the cells to zero pressure, though a cube keeps a shear stress of about 1 GPa, and aged them: it put a vacancy (neutral, and +2) or a proton at each O, or a hydride beside each metal atom, relaxed, undid that and relaxed again, and kept any form that was over 0.04 eV lower with no O–O or metal–metal bond. A wider search can still find lower ones. A sputtered or ALD film isn't made so, and its structure may differ.", "known_errors": "At 14 sites of seven such defects in two compositions, r²SCAN's search was repeated with about twice the starts and paths. Two, of F and Cl in an O's place, found lower starts and hadn't ended. Of the others' 14 lowest barriers, eight stayed within 0.05 eV, and six fell, by 3 to 23%, so a lower hop is often missed. Converged again in cells four times as large, in r²SCAN at the lower cutoff, 13 barriers moved by 0.06 eV (root mean square; 4% of their mean), and one of them by about 20%. Another, which moves 26 atoms, didn't converge there. At the same structures, 94 r²SCAN barriers, none of them O₂'s, differed in VASP by 0.05 eV (root mean square; 4% of their mean), and the oxide ion's by 9%. Against the RPA at the same structures, 131 barriers of F, Cl, N₂ and the oxide ion differed by 8% in r²SCAN, 4% in HSE06, 5% in DD-PBE0 and 14% in HISS (root mean squares, over their mean of 1.3 eV). These defects' prefactors weren't tested, and nor was the harmonic approximation.", "lab_check": "We know of no measured barrier or rate that is surely this defect's, so these values are unchecked.", "cell": {"atoms": "In12 Zn60 O78", "side_Å": 12.22, "film's_density_g/cm³": 5.92}, "site": "cell 6, site 131, an O that was chosen beside its cell's widest void", "charges": [{"charge": "0", "start": {"it_is": "an N₂ molecule", "bonds": ["N–N at 1.099 Å"], "its_anions": [{"atom": "N", "its_metals_(and_how_many_O_each_has)": "none", "Bader_charge_e": 0.0}, {"atom": "N", "its_metals_(and_how_many_O_each_has)": "Zn at 2.21 Å (3 O)", "Bader_charge_e": -0.14}]}, "search": "12 relaxations at neighbouring places, 16 NEBs and 13 saddles, some of which may be the same", "hops": [{"hop": "N₂ moves to another place", "its_move_Å": 3.2, "saddles_on_the_way": 1, "film's_change": {"furthest_move": "N by 3.30 Å", "move_over_0.5_Å": "2 N, 2 O and 2 Zn", "bonds_broken": "1 In–O and 3 Zn–O"}, "saddle": {"its_unstable_mode_moves_most": "N", "bonds": ["N–N at 1.106 Å"], "its_anions": [{"atom": "N", "its_metals_(and_how_many_O_each_has)": "Zn at 2.23 Å (3 O), Zn at 2.34 Å (3 O)", "Bader_charge_e": -0.08}, {"atom": "N", "its_metals_(and_how_many_O_each_has)": "Zn at 2.34 Å (4 O), Zn at 2.37 Å (3 O)", "Bader_charge_e": -0.08}], "atoms_within_3.5_Å_of_the_moving_N_xyz": "N 0.00 0.00 0.00; N 0.28 -1.01 -0.37; Zn -1.56 -0.13 -1.59; Zn 1.46 0.01 1.82; O -0.29 -0.82 2.20; O 2.54 -0.26 0.10; O -2.59 -0.47 0.06; Zn 1.99 -0.32 -1.80; O 0.00 -0.38 -2.71; Zn -2.20 -0.17 2.03; O -1.96 1.74 -1.62; Zn -0.42 -2.69 1.70; O -1.23 -3.13 -0.10", "imaginary_wavenumber_cm⁻¹": 108}, "end": {"it_is": "an N₂ molecule", "bonds": ["N–N at 1.104 Å"], "its_anions": [{"atom": "N", "its_metals_(and_how_many_O_each_has)": "Zn at 2.05 Å (3 O), Zn at 2.49 Å (3 O)", "Bader_charge_e": -0.12}, {"atom": "N", "its_metals_(and_how_many_O_each_has)": "Zn at 2.24 Å (4 O), Zn at 2.40 Å (3 O), Zn at 2.49 Å (4 O)", "Bader_charge_e": -0.11}]}, "end_over_the_start_eV": {"r²SCAN": 1.77, "HSE06": 1.87, "DD-PBE0": 1.88, "HISS": 1.93, "HSE06, relaxed": 1.82}, "barrier_eV": {"r²SCAN": 2.28, "HSE06": 2.32, "DD-PBE0": 2.32, "HISS": 2.42, "HSE06, relaxed": 2.34}, "barrier's_range_across_methods": {"eV": 0.14, "percent_of_their_mean": 6}, "zero-point_change_eV": 0.0, "rates": {"100 °C": {"prefactor_THz": 1.9, "log10_of_the_rate_per_second": {"r²SCAN": -18.5, "HSE06": -19.0, "DD-PBE0": -19.0, "HISS": -20.4, "HSE06, relaxed": -19.3}, "range_in_decades": 1.9}, "250 °C": {"prefactor_THz": 1.9, "log10_of_the_rate_per_second": {"r²SCAN": -9.7, "HSE06": -10.1, "DD-PBE0": -10.1, "HISS": -11.0, "HSE06, relaxed": -10.3}, "range_in_decades": 1.3}, "400 °C": {"prefactor_THz": 1.8, "log10_of_the_rate_per_second": {"r²SCAN": -4.8, "HSE06": -5.1, "DD-PBE0": -5.1, "HISS": -5.9, "HSE06, relaxed": -5.3}, "range_in_decades": 1.0}}}], "barriers_of_the_other_hops_that_were_found,_in_r²SCAN_at_the_lower_cutoff_eV": [2.37, 2.9, 3.15]}], "note_on_the_runs": "A run of rough relaxations has up to four, with the time of all and the steps of the longest.", "run_times": ["rough r²SCAN relaxations of a search, in our DFT code, 3 runs (152 atoms): 548 to 1,319 s each on 4 vCPUs (AMD EPYC 9755, Intel Xeon).", "rough r²SCAN bands, with their saddles and descents, in our DFT code, 16 runs (152 atoms): 147 to 4,125 s each on 4 vCPUs (AMD EPYC, AMD EPYC 9755, Intel Xeon).", "r²SCAN saddle search and single point, in our DFT code (152 atoms): 187 s on 8 vCPUs (AMD EPYC).", "single points in HSE06, DD-PBE0, HISS, with the search for lower states, in our DFT code, 2 runs (152 atoms): 34 to 50 s each on one H100.", "HSE06 saddle search and single point, in our DFT code (152 atoms): 34 s on one H100.", "r²SCAN relaxation and single point, in our DFT code (152 atoms): 180 s on 8 vCPUs (AMD EPYC 9755).", "HSE06 relaxation and single point, in our DFT code (152 atoms): 21 s on one H100.", "the whole cell's rough r²SCAN force constants, by finite differences, in our DFT code, 2 runs (152 atoms): 145 to 154 s each on one H100."]}